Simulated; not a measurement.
{"property": "segregation of a dopant, solute or vacancy to a planar fault", "host": "SiC", "host_structure": "zinc-blende", "fault": "extrinsic stacking fault on (1 1 1)", "guest": "Ti on a site of Si, neutral", "series": ["Guests on sites of Si at the extrinsic stacking fault on (1 1 1) in zinc-blende SiC"], "definition": "A segregation energy is that of the cell with the guest at a site, less that with it at the reference, 11.6 Å from the fault's middle. A negative one means that the fault binds the guest. The record is for this charge alone, which needn't be the stable one.", "method": "r²SCAN, with plane waves and PAW, in a fixed periodic cell of 240 sites, in which the faults lie 25 Å apart and the guest 10.7 Å from its images. The learned potential PET-MAD, which knows no charge, relaxed 24 starts, with the guest or its neighbours pushed off each site. r²SCAN relaxed every atom, from each ideal site, shaken and without symmetry. The plane waves faded out smoothly about a cutoff of 390 eV, with Gaussian smearing of 0.01 eV, and energies are taken to zero width. The k-mesh was 2×2×1, shifted off Γ. The DFT code's search for lower electronic states ran on each final structure, and included magnetic ones. HSE06 and PBEsol repeated the main sites as single points on r²SCAN's structures, at 390 and 390 eV. The structures were scaled by 1.000 for PBEsol, which brings the pure host to that functional's own volume. There is no spin–orbit coupling, and no vibration or temperature. Neighbours are listed out to 2.30 Å, or to 1.22 times the nearest one's distance if that is more.", "known_errors": "No segregation energy has been checked against a measurement. Wider or longer cells moved ten guests' energies by 0.003 eV (3%) on average, and at most by 0.019. A search with about three times the starts, and harder shakes, changed one of 32 cases drawn at random by over 0.01 eV: an interstitial H, by 0.08. None of those guests had a lone pair.", "segregation_energy_on_the_site_nearest_the_fault's_middle_eV": {"r2SCAN": -0.087, "HSE06": -0.084, "PBEsol": -0.057}, "agreement": "The methods agree on the sign. They span 0.03, or 39% of their mean size.", "sites": [{"height_ang": -0.95, "segregation_energy_eV": {"r2SCAN": -0.087, "HSE06": -0.084, "PBEsol": -0.057}, "r2SCAN": {"without_the_guest": {"stacking": "cubic", "neighbours_ang": "4 C at 1.885", "bader_charge_e": 2.9}, "neighbours_ang": "3 C at 2.002, 1 C at 2.020", "move_off_the_site_ang": 0.05, "bader_charge_e": 1.84, "gap_on_a_mesh_that_misses_the_band_edges_eV": 2.24}}, {"height_ang": 1.57, "segregation_energy_eV": {"r2SCAN": 0.024, "HSE06": 0.013, "PBEsol": 0.036}, "r2SCAN": {"without_the_guest": {"stacking": "hexagonal", "neighbours_ang": "3 C at 1.888, 1 C at 1.893", "bader_charge_e": 2.88}, "neighbours_ang": "1 C at 1.995, 3 C at 2.002", "move_off_the_site_ang": 0.0, "bader_charge_e": 1.82, "gap_on_a_mesh_that_misses_the_band_edges_eV": 2.28}}, {"height_ang": -3.47, "segregation_energy_eV": {"r2SCAN": 0.012}, "r2SCAN": {"without_the_guest": {"stacking": "hexagonal", "neighbours_ang": "3 C at 1.888, 1 C at 1.893", "bader_charge_e": 2.88}, "neighbours_ang": "1 C at 1.995, 3 C at 2.002", "move_off_the_site_ang": 0.0, "bader_charge_e": 1.82, "gap_on_a_mesh_that_misses_the_band_edges_eV": 2.22}}, {"height_ang": 4.09, "segregation_energy_eV": {"r2SCAN": -0.082}, "r2SCAN": {"without_the_guest": {"stacking": "cubic", "neighbours_ang": "4 C at 1.885", "bader_charge_e": 2.9}, "neighbours_ang": "3 C at 2.002, 1 C at 2.020", "move_off_the_site_ang": 0.05, "bader_charge_e": 1.84, "gap_on_a_mesh_that_misses_the_band_edges_eV": 2.27}}, {"height_ang": -11.01, "segregation_energy_eV": {"r2SCAN": 0.0}, "r2SCAN": {"without_the_guest": {"stacking": "cubic", "neighbours_ang": "4 C at 1.886", "bader_charge_e": 2.89}, "neighbours_ang": "4 C at 2.000", "move_off_the_site_ang": 0.0, "bader_charge_e": 1.82, "gap_on_a_mesh_that_misses_the_band_edges_eV": 2.2}}, {"height_ang": 11.64, "role": "the reference", "stands_at_eV": 0.0, "r2SCAN": {"without_the_guest": {"stacking": "cubic", "neighbours_ang": "4 C at 1.886", "bader_charge_e": 2.89}, "neighbours_ang": "3 C at 1.999, 1 C at 2.004", "move_off_the_site_ang": 0.0, "bader_charge_e": 1.82, "gap_on_a_mesh_that_misses_the_band_edges_eV": 2.21}}], "change_in_the_fault's_energy_for_each_percent_of_those_sites_mJ_per_m2": {"about": "It's an estimate for dilute guests spread at random, with no segregation. One part sums the energies on the 4 atomic planes of Si nearest the fault, and is uncertain by about 0.4, from the reference alone. The other is from the fault's own stress, as each per cent changes the lattice by +0.086%, taken as alike along all axes.", "r2SCAN": -1.6, "its_parts": {"from_the_sites": -2.6, "from_the_lattice": 1.0}}, "relaxation_volume_at_the_reference_from_the_cell's_pressure_r2SCAN_ang3": 5.3, "clean_fault_r2SCAN": {"energy_mJ_per_m2": -1.5, "expansion_along_the_normal_ang": 0.015, "volume_for_each_site_ang3": 10.34}, "perfect_crystal_r2SCAN": {"space_group": "F-43m (216)", "unstrained_cell_to_which_the_indices_refer": {"a_ang": 4.356, "b_ang": 4.356, "c_ang": 4.356, "alpha": 90.0, "beta": 90.0, "gamma": 90.0}, "bulk_modulus_at_fixed_shape_and_sites_GPa": 227, "unstrained_gap_eV": 1.72}, "structures_r2SCAN": {"about": "The atoms are those nearest the guest, in Å from it, with z along the fault's normal.", "cell_ang": [[9.241, -5.336, 0.0], [0.0, 10.671, 0.0], [0.0, 0.0, 25.167]], "at_a_height_of_-0.95_ang": ["Ti 0.000 0.000 0.000", "C -1.650 -0.953 -0.615", "C 1.650 -0.953 -0.615", "C 0.000 1.905 -0.615", "C 0.000 0.000 2.020", "Si -1.563 -0.902 -2.478", "Si 1.563 -0.902 -2.479", "Si 0.000 1.805 -2.478", "C 0.000 0.000 -3.074", "Si 1.550 2.690 0.053", "Si 3.105 -0.002 0.053", "Si -1.555 -2.688 0.053", "Si 1.555 -2.688 0.053", "Si -3.105 -0.002 0.053", "Si -1.550 2.690 0.053", "Si 1.547 0.893 2.582", "Si 0.000 -1.786 2.582", "Si -1.547 0.893 2.582"], "at_the_reference": ["Ti 0.000 0.000 0.000", "C 1.632 0.942 -0.669", "C 0.000 -1.884 -0.669", "C -1.632 0.942 -0.669", "C 0.000 0.000 2.004", "Si 3.100 0.002 -0.002", "Si -1.549 -2.686 -0.002", "Si 1.552 2.684 -0.002", "Si 1.549 -2.686 -0.002", "Si -3.101 0.002 -0.002", "Si -1.552 2.684 -0.002", "Si -1.550 -0.895 2.536", "Si 1.550 -0.895 2.536", "Si 0.000 1.790 2.536", "Si 1.552 0.896 -2.536", "Si 0.000 -1.792 -2.536", "Si -1.552 0.896 -2.536"]}, "run_times": ["r²SCAN relaxation of the perfect crystal, in the DFT code (2 atoms): 8 s on 8 vCPUs (AMD EPYC).", "r²SCAN relaxation of a fault, with single points of it and of the perfect crystal, in the DFT code (20 atoms): 52 s on 16 vCPUs (Intel Xeon 6975P-C).", "a search of a guest's sites and forms on the learned potential PET-MAD (240 atoms): 202 s on 16 vCPUs (AMD EPYC).", "r²SCAN runs of the wide cell without a guest, in the DFT code, 2 runs (240 atoms): 11 to 117 s each on 16 vCPUs (AMD EPYC, AMD EPYC 9755).", "r²SCAN relaxation and single point of a guest at one site, in the DFT code, 6 runs (240 atoms): 170 to 379 s each on 16 vCPUs (AMD EPYC, Intel Xeon).", "HSE06 single points on r²SCAN's structures, in the DFT code (240 atoms): 38 s on one H100.", "PBEsol search for the perfect crystal's volume, in the DFT code (2 atoms): 3 s on 8 vCPUs (AMD EPYC).", "PBEsol single points on r²SCAN's structures, in the DFT code, 3 runs (240 atoms): 75 to 107 s each on 16 vCPUs (AMD EPYC 9755, Intel Xeon 6975P-C)."]}